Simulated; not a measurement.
{"series": "Pairs of Mg on a site of B with a defect on a site of B in zinc-blende BN, at the charge +1", "what_changes": "the partner", "about": "These values are gathered from the members' own records, and the series may have further members that aren't given here. A pair of members is compared in the methods that have both. The methods disagree on it if two put it in opposite orders, each by more than any stated margin, and it's otherwise too close to tell if one is within that margin. Signs are counted likewise. A percentage is null where the mean size is within the margin. Agreement between methods doesn't show that they're right.", "quantities": [{"quantity": "the relaxation volume with the Fermi level tied to the conduction band's edge, in Å³", "methods_and_checks": ["Plane-wave PAW DFT, from supercells' stresses, with each method on its own lattice. Against measurements, and as a share of their mean size, HSE06 missed the volumes of 12 dopants in Si, Ge, GaAs and diamond by 20% on average, the pressure shifts of 16 levels in Si, Ge, GaAs and InP by 19%, and the traceless dipoles of 6 defects in Si and diamond by 26%, with every clear sign right. Most of those levels' shifts are largely the band's own. No other host was checked, and so no oxide or nitride."], "members": [{"member": "C on a site of B", "HSE06": 9.0, "DD-r²SCAN": 9.0, "r²SCAN": 9.2}, {"member": "Si on a site of B", "HSE06": 17.0, "DD-r²SCAN": 17.0, "r²SCAN": 17.3}], "agreement": {"margin": 0.7, "all methods": {"on_each_member's_sign": {"agree": 2, "disagree": 0}, "on_each_pair's_order": {"agree": 1, "disagree": 0}}, "DD-r²SCAN against HSE06": {"on_each_member's_sign": {"agree": 2, "disagree": 0}, "on_each_pair's_order": {"agree": 1, "disagree": 0}, "mean_difference": 0.0, "mean_absolute_difference_as_percent_of_the_mean_size": 0.0, "mean_absolute_difference_in_changes_between_members_as_percent_of_their_mean_size": 0.0}, "r²SCAN against HSE06": {"on_each_member's_sign": {"agree": 2, "disagree": 0}, "on_each_pair's_order": {"agree": 1, "disagree": 0}, "mean_difference": 0.25, "mean_absolute_difference_as_percent_of_the_mean_size": 1.9, "mean_absolute_difference_in_changes_between_members_as_percent_of_their_mean_size": 1.3}}}]}